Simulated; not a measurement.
{"formula": "Ba9In3N2", "space_group": "P-3m1", "property": "plasma frequency and Fermi velocity", "method": {"name": "r²SCAN", "program": "The DFT code and BoltzTraP2 26.3.1", "known_error": "In our tests on 28 metals, its plasma frequencies missed the measured ones by 13% in the median and were mostly too high, most of all in the magnets Fe and FeSn, at 1.7 and 2.6 times the measured."}, "notes": ["BoltzTraP2 interpolated the bands from 885 irreducible k-points. The sums over the Fermi surface are at 300 K, without spin–orbit coupling. The plasma frequency is Drude's, unscreened. All electrons are taken to have one mean free path λ, which isn't calculated. Correlations that make electrons heavier are left out.", "These are the figures of the magnetic order that is given, and can change much with that order.", "The remaining notes are on the crystal's structure and ground state.", "r²SCAN can give a metal moments that are too large, or that the real one lacks, and can choose the wrong order."], "caution": "The crystal's structure or ground state is in some doubt; see the notes after the results.", "values": {"plasma_frequency_eV": 2.03, "rms_fermi_velocity_1e5_m_per_s": 2.83, "resistivity_times_mean_free_path_1e-16_ohm_m2": 38.6, "spin_polarisation_of_current_percent": -40}, "structure": {"cell": {"a": 7.958, "c": 9.832}, "sites": [["Ba", "3e", 0.5, 0, 0], ["Ba", "6i", 0.1751, 0.8249, 0.3193], ["In", "1a", 0, 0, 0], ["In", "2d", "1/3", "2/3", 0.6659], ["N", "2d", "1/3", "2/3", 0.1798]], "relaxed_in": "r²SCAN", "starting_structure": "a guess, made by putting other elements into another crystal's structure, and relaxing or resizing it with learned potentials"}, "ground_state": {"method": "r²SCAN", "program": "dft", "energy_above_hull_meV_per_atom": 0, "magnetic_order": "ferromagnetic", "kind_of_order_is_decided_in_this_method": false}, "notes_on_the_results": {"notes": ["The resistivity times λ is 39.5 × 10⁻¹⁶ Ω m² in the ab plane and 36.9 along c, with a harmonic mean of 38.6.", "The mean plasma frequency is 1.11 eV for the majority spin and 1.70 eV for the minority spin, which add in squares. In these sums the two spins have 0.11 and 0.65 states per eV and atom, with root-mean-square velocities of 4.11 and 2.55 × 10⁵ m/s. With one relaxation time, the current's spin polarisation is 40%, in favour of the minority spin.", "The remaining notes are on the crystal's structure and ground state.", "The magnetic order is undecided, since the lowest states are too close to rank with confidence."]}, "run_times": {"this_property": ["r²SCAN single point with band energies, 9 runs (14 atoms, 384 k-points, spin-polarised): from 55 s (bands at 60 k-points) to 2.2 min (bands at 885 k-points) on 16 vCPUs (AMD EPYC), summing to 14 min.", "BoltzTraP2, band interpolation and Boltzmann transport, 5 runs (14 atoms): from 2 s (19 bands, 24 irreducible k-points) to 9 s (19 bands, 885 irreducible k-points) on 4 vCPUs (Intel Xeon), summing to 20 s.", "Together these used 3.8 vCPU-hours."]}}